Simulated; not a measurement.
{"series": "Defects on a site of N in orthorhombic Si2N2O, at the charge 0", "what_changes": "the guest", "about": "These values are gathered from the members' own records, and the series may have further members that aren't given here. A pair of members is compared in the methods that have both. The methods disagree on it if two put it in opposite orders, each by more than any stated margin, and it's otherwise too close to tell if one is within that margin. Signs are counted likewise. A percentage is null where the mean size is within the margin. Agreement between methods doesn't show that they're right.", "quantities": [{"quantity": "the relaxation volume, in Å³", "methods_and_checks": ["Plane-wave PAW DFT, from supercells' stresses, with each method on its own lattice. Against measurements, and as a share of their mean size, HSE06 missed the volumes of 12 dopants in Si, Ge, GaAs and diamond by 20% on average, the pressure shifts of 16 levels in Si, Ge, GaAs and InP by 19%, and the traceless dipoles of 6 defects in Si and diamond by 26%, with every clear sign right. Most of those levels' shifts are largely the band's own. No other host was checked, and so no oxide or nitride."], "members": [{"member": "C on a site of N", "HSE06": 5.4, "DD-r²SCAN": 5.0, "r²SCAN": 5.2, "HSEsol": 4.8}, {"member": "a vacancy of N", "note": "The search met a lower arrangement of the same atoms, as another defect or with the host rebuilt, so this one is only metastable.", "HSE06": -3.8, "DD-r²SCAN": -3.7, "r²SCAN": -3.7}], "agreement": {"margin": 0.7, "all methods": {"on_each_member's_sign": {"agree": 2, "disagree": 0}, "on_each_pair's_order": {"agree": 1, "disagree": 0}}, "DD-r²SCAN against HSE06": {"on_each_member's_sign": {"agree": 2, "disagree": 0}, "on_each_pair's_order": {"agree": 1, "disagree": 0}, "mean_difference": -0.15, "mean_absolute_difference_as_percent_of_the_mean_size": 5.4, "mean_absolute_difference_in_changes_between_members_as_percent_of_their_mean_size": 5.4}, "r²SCAN against HSE06": {"on_each_member's_sign": {"agree": 2, "disagree": 0}, "on_each_pair's_order": {"agree": 1, "disagree": 0}, "mean_difference": -0.05, "mean_absolute_difference_as_percent_of_the_mean_size": 3.3, "mean_absolute_difference_in_changes_between_members_as_percent_of_their_mean_size": 3.3}}}]}